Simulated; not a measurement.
{"material": "P6₃/mmc Ti(10-11) on C2/c BeP₂(110)", "family": "metals on semiconductors and insulators", "design": {"substrate": "BeP2", "film": "Ti", "fit": 1}, "method": "One abrupt interface between two stoichiometric slabs in vacuum, at 0 K, with the film strained to the substrate. Indices are on the axes of each space group's standard setting. Each crystal was relaxed beforehand in r²SCAN+rVV10 in VASP. The learned potential PET-MAD ranked its faces and endings, and with D3 chose the arrangement, and but for magnetic metals and some other magnets set the film's thinning and inner displacements and each slab's far face, which DFT holds as they are. r²SCAN+rVV10 in our DFT code (PAW, 480 eV, dipole correction) relaxed up to 6 Å on each side of the interface, and the same atoms of each slab alone, for up to three pairs of endings. The values are those of the pair with the highest work of separation less the cost of its two cuts, which is the potential's less what the bare slabs gain in DFT. Band edges are those of the unstrained bulk crystals in HSE06, plus any spin–orbit shift from r²SCAN in VASP, lined up by the atoms' potentials in each slab's middle, and followed to the interface along any field there.", "check_against_measurements": {"summary": "The barriers were compared with published measurements on 249 pairs, whatever face was measured and with a pair's two barriers related by its measured gap, and were 0.45 eV off for electrons and 0.53 for holes (root mean square), with the largest misses on wide gaps. Their differences between two substrates under one metal beat predicting none, though for electrons only narrowly without the gaps of over 5 eV, but those between two metals on one substrate didn't: they were 0.44 eV off against 0.38, though 70% of those measured at 0.2 eV or more had the right sign. The works were compared with those of 62 pairs, mostly from liquid drops on ceramics or glass and then raised by 28% (the median by which the solid metals' calculated surface energies exceed their liquids' measured surface tensions), and were 0.76 J/m² too high on average, most of all on nitrides, SiC and diamond, and their differences were worse than predicting none (1.04 against 0.54 J/m²). The dipole is unchecked. Where two metals' barriers were calculated to differ by 0.65 eV or more, the measured difference was typically a third of that, so a ranking of metals is the calculation's, and may not hold in real contacts. The 25 electron barriers that were calculated at 0.6 eV or less, with 1.5 eV or more for holes, were 0.5 eV too low on average. About a fifth of the library was added after this comparison: most of its magnets, ordered alloys and semimetals, every crystal of over 24 atoms, and those with Pr, Nd or a noble gas. Eleven electron barriers with those metals, seven of them Cr's, were then 0.77 eV off, or 0.43 without Cr on BN, which was 2.2 eV too low. Three more were stopped unfinished.", "properties": {"electron barrier": {"bar": "missed, with an error in a change of substrate of 0.63 eV, against a bar of 0.40 and 1.31 for predicting no change", "least_change_taken_as_resolved": "0.65 eV"}, "hole barrier": {"bar": "missed, with an error in a change of substrate of 0.80 eV, against a bar of 0.40 and 1.71 for predicting no change", "least_change_taken_as_resolved": "0.8 eV"}}, "failed": {"a barrier's change between two metals on one substrate": "an error of 0.44 eV, against a bar of 0.40 and 0.38 for predicting no change", "work of separation": "an error in a change of 1.04 J/m², against a bar of 0.45 and 0.54 for predicting no change"}}, "known_limit": "Against measurements of liquid metals on crystals with a gap, this method's works of separation did worse than predicting no change. They are those of ideal, clean faces, and can be many times the measured ones, above all on diamond, SiC and nitrides.", "warnings": ["Nothing tests how far the two crystals would react in time, or whether this interface could be grown. Other faces, endings or oxygen contents can give very different values."], "caution": "Some of these results are doubtful; see the notes after them.", "substrate": {"formula": "BeP2", "space_group": "C2/c", "lattice_lengths_A": [10.013, 10.014, 7.905], "face": "(110)", "cells_in_the_ending": 1, "outer_planes_before_relaxing": "P₂, BeP at 0.3 Å, Be₂P₂ at 1.3 Å, BeP₃ at 2.5 Å", "on_the_relaxed_bare_face": "each element's outermost atom lies at a depth of 0.0 Å for P and 0.7 Å for Be", "hse06_gap_eV": 1.55, "r2scan_rvv10_gap_without_spin_orbit_coupling_eV": 1.04, "spin_orbit_coupling_included": false, "bare_ionisation_energy_eV": 6.02, "bare_electron_affinity_eV": 4.47}, "film": {"formula": "Ti", "space_group": "P6_3/mmc", "lattice_lengths_A": [2.93, 2.93, 4.638], "face": "(10-11)", "cells_in_the_ending": 1, "outer_planes_before_relaxing": "Ti, Ti at 0.4 Å, Ti at 2.2 Å, Ti at 2.6 Å", "note": "The lattice lengths are the unstrained crystal's, and the bare levels the strained film's.", "bare_work_function_eV": 4.03}, "fit": "7 cells of Ti(10-11) on 2 of BeP₂(110), with [4-51-3] along [1-12], in 109.1 Å² and 276 atoms; the film is strained by +3.7% and −2.9% in the plane and −0.8% along its normal", "values": {"electron_barrier_eV": 0.54, "hole_barrier_eV": 1.01, "work_of_separation_J_per_m2": 3.39, "shortest_distance_across_A": 2.32, "interface_dipole_eV": -0.98}, "standard_errors": {}, "definitions": {"electron_barrier_eV": "The substrate's conduction edge less the Fermi level.", "hole_barrier_eV": "The Fermi level less the substrate's valence edge.", "work_of_separation_J_per_m2": "The energy to part the interface into two relaxed slabs, with the film still strained.", "shortest_distance_across_A": "The shortest distance between an atom of the substrate and one of the film.", "interface_dipole_eV": "How far joining raises the film's levels against the substrate's, from where a common vacuum level puts them."}, "search": ["the learned potential PET-MAD, with D3's dispersion, relaxed 32 placings, and has a work of separation of 3.62 J/m² for this one", "BeP₂ ends, before relaxing and in one cell of its face, in P₂, BeP at 0.3 Å, Be₂P₂ at 1.3 Å, BeP₃ at 2.5 Å", "Ti ends, before relaxing and in one cell of its face, in Ti, Ti at 0.4 Å, Ti at 2.2 Å, Ti at 2.6 Å"], "other_endings": [], "bonding": "shortest distance across 2.32 Å (Ti–P, the film's atom first); contacts within 1.17 times their covalent radii and 0.7 Å of both atoms' shortest: Ti–P 34.8 per nm² at 2.32–2.83 Å, Ti–Be 20.2 per nm² at 2.39–2.96 Å", "structure": {"cell_A": [[-5.316, 7.705, 0.0], [-8.846, -7.705, 0.0], [0.0, 0.0, 53.76]], "symbols": "P P P Be Be Be P P Be P P P P P P Be P P Be Be Be P P P P P P Be Be Be P P Be P P P P P P Be P P Be Be Be P P P P P P Be Be Be P P Be P P P P P P Be P P Be Be Be P P P P P P Be Be Be P P Be P P P P P P Be P P Be Be Be P P P P P P Be Be Be P P Be P P P P P P Be P P Be Be Be P P P P P P Be Be Be P P Be P P P P P P Be P P Be Be Be P P P P P P Be Be Be P P Be P P P P P P Be P P Be Be Be P P P P P P Be Be Be P P Be P P P P P P Be P P Be Be Be P P P Ti Ti Ti Ti Ti Ti Ti Ti Ti Ti Ti Ti Ti Ti Ti Ti Ti Ti Ti Ti Ti Ti Ti Ti Ti Ti Ti Ti Ti Ti Ti Ti Ti Ti Ti Ti Ti Ti Ti Ti Ti Ti Ti Ti Ti Ti Ti Ti Ti Ti Ti Ti Ti Ti Ti Ti Ti Ti Ti Ti Ti Ti Ti Ti Ti Ti Ti Ti Ti Ti Ti Ti Ti Ti Ti Ti Ti Ti Ti Ti Ti Ti Ti Ti", "substrate_atoms": 192, "positions_from_the_learned_potential_A": [[-3.49, 3.69, 7.35], [-8.9, -3.98, 7.34], [-10.63, -2.7, 7.73], [-5.31, 4.61, 7.98], [-1.76, 1.06, 9.07], [-5.32, 1.08, 9.05], [-3.53, 2.12, 8.89], [-8.86, -5.58, 8.86], [-10.62, -2.08, 9.76], [-5.3, 5.74, 9.77], [-8.9, -0.79, 10.1], [-12.33, -0.77, 10.09], [-3.56, 2.83, 11.01], [-8.82, -4.86, 11.0], [-10.62, -3.62, 11.24], [-5.31, 4.14, 11.23], [-8.83, -0.01, 12.15], [-5.33, 0.03, 12.15], [-3.52, 1.15, 12.41], [-8.87, -6.52, 12.41], [-10.62, -2.91, 13.24], [-5.31, 4.85, 13.26], [-8.88, -1.65, 13.6], [-12.36, -1.63, 13.6], [-3.57, 2.04, 14.4], [-8.82, -5.65, 14.4], [-10.62, -4.44, 14.74], [-5.31, 3.31, 14.75], [-8.83, -0.76, 15.59], [-12.41, -0.74, 15.59], [-3.52, 0.38, 15.85], [-8.86, -7.29, 15.86], [-10.62, -3.71, 16.74], [-5.31, 4.06, 16.74], [-8.88, -2.43, 16.98], [-12.35, -2.41, 16.99], [-3.58, 1.19, 17.9], [-8.82, -6.5, 17.9], [-1.78, 2.43, 18.15], [-5.31, 2.49, 18.15], [-8.84, -1.63, 19.03], [-12.41, -1.6, 19.04], [-10.6, -0.48, 19.3], [-5.34, 7.25, 19.3], [-10.62, -4.53, 20.14], [-5.3, 3.22, 20.15], [-8.88, -3.27, 20.49], [-3.51, 4.45, 20.49], [-3.57, 0.41, 21.29], [-8.82, -7.27, 21.29], [-1.78, 1.64, 21.63], [-5.31, 1.69, 21.64], [-8.83, -2.38, 22.48], [-12.41, -2.36, 22.48], [-10.6, -1.24, 22.74], [-5.33, 6.5, 22.75], [-1.77, 2.38, 23.63], [-5.3, 2.44, 23.63], [-8.88, -4.05, 23.88], [-3.51, 3.68, 23.88], [-10.66, -0.43, 24.79], [-5.28, 7.29, 24.8], [-1.78, 0.81, 25.04], [-5.31, 0.87, 25.05], [-8.84, -3.25, 25.92], [-3.56, 4.48, 25.93], [-10.6, -2.1, 26.19], [-5.34, 5.62, 26.19], [-1.78, 1.55, 27.03], [-5.3, 1.6, 27.04], [-8.88, -4.89, 27.38], [-3.51, 2.83, 27.38], [-10.65, -1.21, 28.18], [-5.29, 6.52, 28.18], [-1.78, 0.02, 28.52], [-5.31, 0.07, 28.54], [-8.83, -4.06, 29.37], [-3.57, 3.74, 29.36], [-10.58, -2.89, 29.58], [-5.38, 4.84, 29.55], [-1.74, 0.8, 30.59], [-5.28, 0.82, 30.59], [-8.85, -5.59, 30.91], [-3.49, 2.09, 30.79], [-10.62, -2.03, 31.59], [-5.29, 5.58, 31.58], [-8.77, -0.89, 31.98], [-12.41, -0.89, 31.91], [-8.74, -4.62, 33.01], [-3.45, 2.92, 32.86], [-10.55, -3.45, 33.09], [-5.38, 3.97, 32.94], [-8.21, -0.77, 34.08], [-12.59, -1.57, 33.95], [-9.18, -7.09, 34.88], [-3.78, 1.21, 34.32], [-5.26, -4.01, 7.35], [-7.13, 3.72, 7.34], [-3.55, -2.7, 7.73], [-7.07, -3.1, 7.98], [-8.84, 1.06, 9.07], [-12.4, 1.08, 9.05], [-10.61, 2.12, 8.89], [-7.09, 2.13, 8.86], [-3.54, -2.08, 9.76], [-7.07, -1.97, 9.77], [-1.82, -0.79, 10.1], [-5.25, -0.77, 10.09], [-10.65, 2.83, 11.01], [-7.06, 2.84, 11.0], [-8.86, 4.09, 11.24], [-7.07, -3.57, 11.23], [-1.75, -0.01, 12.15], [-12.41, 0.03, 12.15], [-10.6, 1.15, 12.41], [-7.1, 1.19, 12.41], [-3.54, -2.91, 13.24], [-7.07, -2.86, 13.26], [-7.11, 6.06, 13.6], [-5.28, -1.63, 13.6], [-10.65, 2.04, 14.4], [-7.05, 2.06, 14.4], [-8.86, 3.26, 14.74], [-7.07, -4.39, 14.75], [-1.75, -0.76, 15.59], [-5.33, -0.74, 15.59], [-10.6, 0.38, 15.85], [-7.09, 0.42, 15.86], [-8.86, 4.0, 16.74], [-7.07, -3.64, 16.74], [-7.11, 5.28, 16.98], [-5.27, -2.41, 16.99], [-10.66, 1.19, 17.9], [-7.05, 1.21, 17.9], [-8.86, 2.43, 18.15], [-7.07, -5.21, 18.15], [-7.07, 6.07, 19.03], [-5.32, -1.6, 19.04], [-3.52, -0.48, 19.3], [-7.1, -0.46, 19.3], [-8.86, 3.18, 20.14], [-7.07, -4.48, 20.15], [-7.11, 4.43, 20.49], [-5.28, -3.25, 20.49], [-10.65, 0.41, 21.29], [-7.05, 0.43, 21.29], [-8.86, 1.64, 21.63], [-7.07, -6.01, 21.64], [-7.06, 5.33, 22.48], [-5.33, -2.36, 22.48], [-3.52, -1.24, 22.74], [-7.09, -1.21, 22.75], [-8.86, 2.38, 23.63], [-7.07, -5.27, 23.63], [-7.11, 3.66, 23.88], [-5.27, -4.03, 23.88], [-3.57, -0.43, 24.79], [-7.05, -0.41, 24.8], [-8.86, 0.81, 25.04], [-12.39, 0.87, 25.05], [-7.07, 4.45, 25.92], [-5.32, -3.22, 25.93], [-3.52, -2.1, 26.19], [-7.1, -2.08, 26.19], [-8.86, 1.55, 27.03], [-7.07, -6.1, 27.04], [-7.11, 2.81, 27.38], [-10.59, 2.83, 27.38], [-3.57, -1.21, 28.18], [-7.05, -1.19, 28.18], [-8.86, 0.02, 28.52], [-12.39, 0.07, 28.54], [-7.1, 3.7, 29.29], [-5.33, -4.03, 29.4], [-3.56, -2.86, 29.64], [-7.1, -2.89, 29.55], [-8.86, 0.7, 30.56], [-12.4, 0.82, 30.65], [-7.12, 1.99, 30.53], [-10.58, 2.02, 30.88], [-3.66, -2.04, 31.72], [-6.98, -2.09, 31.54], [-1.8, -0.9, 31.98], [-5.37, -0.77, 31.97], [-7.13, 2.96, 32.45], [-10.57, 2.65, 33.04], [-8.85, 3.99, 33.08], [-6.86, -3.58, 33.07], [-1.99, 0.24, 33.72], [-6.25, -1.88, 34.44], [-7.48, 1.32, 33.77], [-11.4, 0.02, 34.92], [-13.27, -1.0, 46.42], [-6.67, 5.05, 46.0], [-5.69, 2.77, 44.4], [-4.96, 5.57, 43.93], [-6.81, 4.55, 42.16], [-0.71, -0.41, 41.74], [-5.1, 5.16, 39.96], [-7.36, 3.51, 39.46], [-0.92, -0.7, 38.19], [-5.72, 4.41, 37.32], [-7.17, 3.14, 35.42], [-6.3, 5.86, 34.67], [-10.24, 3.4, 46.42], [-7.17, -5.96, 46.0], [-11.5, -0.53, 44.4], [-10.78, 2.26, 43.93], [-12.62, 1.24, 42.16], [-6.53, -3.72, 41.74], [-10.91, 1.86, 39.96], [-12.99, 0.16, 39.51], [-6.62, -4.27, 37.63], [-11.24, 0.69, 37.31], [-13.26, -0.83, 36.26], [-7.22, -5.65, 34.68], [-1.89, 0.1, 46.42], [-4.14, -1.55, 46.0], [-8.47, 3.87, 44.4], [-2.43, -1.04, 43.93], [-4.27, -2.06, 42.16], [-3.5, 0.69, 41.74], [-2.56, -1.44, 39.96], [-4.77, -3.08, 39.41], [-3.93, 0.0, 38.11], [-3.1, -2.48, 37.03], [-5.05, -3.82, 35.26], [-3.82, -1.4, 34.31], [-7.71, -3.2, 46.42], [-9.95, -4.85, 46.0], [-8.97, -7.13, 44.4], [-8.24, -4.34, 43.93], [-10.09, -5.36, 42.16], [-9.31, -2.62, 41.74], [-8.38, -4.74, 39.96], [-1.88, 1.33, 39.6], [-9.26, -3.1, 37.84], [-8.76, -5.9, 37.15], [-2.33, 0.22, 36.15], [-10.42, -5.05, 34.83], [-4.68, 1.2, 46.42], [-6.92, -0.45, 46.0], [-5.94, -2.73, 44.4], [-5.21, 0.06, 43.93], [-7.06, -0.96, 42.16], [-6.28, 1.79, 41.74], [-5.34, -0.34, 39.96], [-7.47, -2.02, 39.49], [-6.58, 1.23, 37.76], [-5.89, -1.69, 37.05], [-8.1, -3.23, 35.39], [-5.95, 0.35, 35.18], [-10.49, -2.1, 46.42], [-3.89, 3.95, 46.0], [-2.9, 1.67, 44.4], [-11.03, -3.24, 43.93], [-4.02, 3.44, 42.16], [-12.09, -1.51, 41.74], [-11.16, -3.64, 39.96], [-4.61, 2.48, 39.46], [-12.03, -2.23, 37.91], [-2.42, 2.91, 37.47], [-4.55, 2.07, 36.59], [-4.05, 4.1, 35.08], [-7.46, 2.3, 46.42], [-9.7, 0.65, 46.0], [-8.72, -1.63, 44.4], [-7.99, 1.16, 43.93], [-9.84, 0.14, 42.16], [-9.06, 2.89, 41.74], [-8.13, 0.76, 39.96], [-10.25, -0.9, 39.53], [-9.13, 2.45, 37.64], [-8.56, -0.52, 37.07], [-10.55, -2.07, 35.57], [-9.46, 1.31, 35.04]], "relaxed_positions_A": [[-3.49, 3.69, 7.35], [-8.9, -3.98, 7.34], [-10.63, -2.7, 7.73], [-5.31, 4.61, 7.98], [-1.76, 1.06, 9.07], [-5.32, 1.08, 9.05], [-3.53, 2.12, 8.89], [-8.86, -5.58, 8.86], [-10.62, -2.08, 9.76], [-5.3, 5.74, 9.77], [-8.9, -0.79, 10.1], [-12.33, -0.77, 10.09], [-3.56, 2.83, 11.01], [-8.82, -4.86, 11.0], [-10.62, -3.62, 11.24], [-5.31, 4.14, 11.23], [-8.83, -0.01, 12.15], [-5.33, 0.03, 12.15], [-3.52, 1.15, 12.41], [-8.87, -6.52, 12.41], [-10.62, -2.91, 13.24], [-5.31, 4.85, 13.26], [-8.88, -1.65, 13.6], [-12.36, -1.63, 13.6], [-3.57, 2.04, 14.4], [-8.82, -5.65, 14.4], [-10.62, -4.44, 14.74], [-5.31, 3.31, 14.75], [-8.83, -0.76, 15.59], [-12.41, -0.74, 15.59], [-3.52, 0.38, 15.85], [-8.86, -7.29, 15.86], [-10.62, -3.71, 16.74], [-5.31, 4.06, 16.74], [-8.88, -2.43, 16.98], [-12.35, -2.41, 16.99], [-3.58, 1.19, 17.9], [-8.82, -6.5, 17.9], [-1.78, 2.43, 18.15], [-5.31, 2.49, 18.15], [-8.84, -1.63, 19.03], [-12.41, -1.6, 19.04], [-10.6, -0.48, 19.3], [-5.34, 7.25, 19.3], [-10.62, -4.53, 20.14], [-5.3, 3.22, 20.15], [-8.88, -3.27, 20.49], [-3.51, 4.45, 20.49], [-3.57, 0.41, 21.29], [-8.82, -7.27, 21.29], [-1.78, 1.64, 21.63], [-5.31, 1.69, 21.64], [-8.83, -2.38, 22.48], [-12.41, -2.36, 22.48], [-10.6, -1.24, 22.74], [-5.33, 6.5, 22.75], [-1.77, 2.38, 23.63], [-5.3, 2.44, 23.63], [-8.88, -4.05, 23.88], [-3.51, 3.68, 23.88], [-10.66, -0.43, 24.79], [-5.28, 7.29, 24.8], [-1.78, 0.81, 25.04], [-5.31, 0.87, 25.05], [-8.84, -3.25, 25.92], [-3.56, 4.48, 25.93], [-10.6, -2.1, 26.19], [-5.34, 5.62, 26.19], [-1.78, 1.55, 27.03], [-5.3, 1.6, 27.04], [-8.88, -4.89, 27.38], [-3.51, 2.83, 27.38], [-10.65, -1.21, 28.18], [-5.29, 6.52, 28.18], [-1.78, 0.02, 28.52], [-5.31, 0.07, 28.54], [-8.81, -4.04, 29.36], [-3.56, 3.73, 29.35], [-10.58, -2.9, 29.57], [-5.37, 4.84, 29.56], [-1.73, 0.8, 30.57], [-5.27, 0.83, 30.57], [-8.84, -5.59, 30.87], [-3.47, 2.1, 30.77], [-10.63, -2.06, 31.57], [-5.31, 5.59, 31.61], [-8.78, -0.9, 32.01], [-12.41, -0.88, 31.89], [-8.77, -4.68, 32.98], [-3.49, 2.89, 32.86], [-10.55, -3.46, 33.11], [-5.38, 3.99, 33.01], [-8.34, -0.91, 34.19], [-12.5, -1.46, 33.94], [-9.25, -7.15, 35.08], [-3.79, 1.08, 34.27], [-5.26, -4.01, 7.35], [-7.13, 3.72, 7.34], [-3.55, -2.7, 7.73], [-7.07, -3.1, 7.98], [-8.84, 1.06, 9.07], [-12.4, 1.08, 9.05], [-10.61, 2.12, 8.89], [-7.09, 2.13, 8.86], [-3.54, -2.08, 9.76], [-7.07, -1.97, 9.77], [-1.82, -0.79, 10.1], [-5.25, -0.77, 10.09], [-10.65, 2.83, 11.01], [-7.06, 2.84, 11.0], [-8.86, 4.09, 11.24], [-7.07, -3.57, 11.23], [-1.75, -0.01, 12.15], [-12.41, 0.03, 12.15], [-10.6, 1.15, 12.41], [-7.1, 1.19, 12.41], [-3.54, -2.91, 13.24], [-7.07, -2.86, 13.26], [-7.11, 6.06, 13.6], [-5.28, -1.63, 13.6], [-10.65, 2.04, 14.4], [-7.05, 2.06, 14.4], [-8.86, 3.26, 14.74], [-7.07, -4.39, 14.75], [-1.75, -0.76, 15.59], [-5.33, -0.74, 15.59], [-10.6, 0.38, 15.85], [-7.09, 0.42, 15.86], [-8.86, 4.0, 16.74], [-7.07, -3.64, 16.74], [-7.11, 5.28, 16.98], [-5.27, -2.41, 16.99], [-10.66, 1.19, 17.9], [-7.05, 1.21, 17.9], [-8.86, 2.43, 18.15], [-7.07, -5.21, 18.15], [-7.07, 6.07, 19.03], [-5.32, -1.6, 19.04], [-3.52, -0.48, 19.3], [-7.1, -0.46, 19.3], [-8.86, 3.18, 20.14], [-7.07, -4.48, 20.15], [-7.11, 4.43, 20.49], [-5.28, -3.25, 20.49], [-10.65, 0.41, 21.29], [-7.05, 0.43, 21.29], [-8.86, 1.64, 21.63], [-7.07, -6.01, 21.64], [-7.06, 5.33, 22.48], [-5.33, -2.36, 22.48], [-3.52, -1.24, 22.74], [-7.09, -1.21, 22.75], [-8.86, 2.38, 23.63], [-7.07, -5.27, 23.63], [-7.11, 3.66, 23.88], [-5.27, -4.03, 23.88], [-3.57, -0.43, 24.79], [-7.05, -0.41, 24.8], [-8.86, 0.81, 25.04], [-12.39, 0.87, 25.05], [-7.07, 4.45, 25.92], [-5.32, -3.22, 25.93], [-3.52, -2.1, 26.19], [-7.1, -2.08, 26.19], [-8.86, 1.55, 27.03], [-7.07, -6.1, 27.04], [-7.11, 2.81, 27.38], [-10.59, 2.83, 27.38], [-3.57, -1.21, 28.18], [-7.05, -1.19, 28.18], [-8.86, 0.02, 28.52], [-12.39, 0.07, 28.54], [-7.09, 3.72, 29.29], [-5.32, -4.03, 29.39], [-3.55, -2.86, 29.65], [-7.08, -2.87, 29.58], [-8.84, 0.71, 30.56], [-12.4, 0.81, 30.62], [-7.1, 2.03, 30.55], [-10.58, 2.02, 30.86], [-3.66, -2.01, 31.72], [-6.97, -2.07, 31.59], [-1.79, -0.86, 31.98], [-5.37, -0.7, 32.01], [-7.14, 2.99, 32.5], [-10.58, 2.58, 33.03], [-8.89, 3.98, 33.07], [-6.87, -3.61, 33.1], [-1.99, 0.1, 33.83], [-6.37, -1.93, 34.58], [-7.55, 1.22, 33.64], [-11.23, 0.04, 34.96], [-13.29, -1.01, 46.49], [-6.69, 5.04, 46.06], [-5.7, 2.76, 44.46], [-4.98, 5.56, 43.99], [-6.82, 4.54, 42.22], [-0.73, -0.42, 41.81], [-5.11, 5.15, 40.02], [-7.35, 3.49, 39.63], [-0.81, -0.72, 38.21], [-5.78, 4.36, 37.38], [-7.01, 3.14, 35.18], [-6.25, 5.77, 34.81], [-10.26, 3.39, 46.49], [-7.18, -5.96, 46.06], [-11.52, -0.54, 44.46], [-10.8, 2.26, 43.99], [-12.64, 1.23, 42.22], [-6.55, -3.72, 41.81], [-10.93, 1.85, 40.02], [-12.93, 0.11, 39.52], [-6.51, -4.38, 37.57], [-11.03, 0.52, 37.38], [-13.14, -0.82, 36.28], [-7.22, -5.75, 34.63], [-1.91, 0.09, 46.49], [-4.15, -1.56, 46.06], [-8.49, 3.87, 44.46], [-2.45, -1.05, 43.99], [-4.29, -2.07, 42.22], [-3.52, 0.68, 41.81], [-2.58, -1.45, 40.02], [-4.78, -3.14, 39.53], [-3.98, 0.18, 38.1], [-3.1, -2.77, 36.95], [-5.11, -3.88, 35.19], [-3.87, -1.53, 34.39], [-7.73, -3.21, 46.49], [-9.97, -4.86, 46.06], [-8.99, -7.14, 44.46], [-8.26, -4.35, 43.99], [-10.1, -5.37, 42.22], [-9.33, -2.62, 41.81], [-8.39, -4.75, 40.02], [-1.83, 1.27, 39.68], [-9.31, -3.07, 37.94], [-8.74, -5.91, 37.22], [-2.44, -0.03, 36.25], [-10.49, -5.16, 34.8], [-4.69, 1.19, 46.49], [-6.94, -0.46, 46.06], [-5.95, -2.74, 44.46], [-5.23, 0.05, 43.99], [-7.07, -0.97, 42.22], [-6.3, 1.78, 41.81], [-5.36, -0.35, 40.02], [-7.42, -2.14, 39.51], [-6.61, 1.46, 37.7], [-5.63, -1.76, 37.06], [-8.17, -3.43, 35.45], [-6.02, 0.33, 35.16], [-10.51, -2.11, 46.49], [-3.9, 3.94, 46.06], [-2.92, 1.66, 44.46], [-11.04, -3.25, 43.99], [-4.04, 3.44, 42.22], [-12.11, -1.52, 41.81], [-11.18, -3.65, 40.02], [-4.62, 2.45, 39.48], [-12.03, -2.32, 37.89], [-2.42, 2.82, 37.49], [-4.52, 2.14, 36.43], [-3.93, 4.22, 35.06], [-7.48, 2.29, 46.49], [-9.72, 0.64, 46.06], [-8.74, -1.64, 44.46], [-8.01, 1.16, 43.99], [-9.86, 0.13, 42.22], [-9.08, 2.88, 41.81], [-8.15, 0.75, 40.02], [-10.23, -0.94, 39.62], [-9.16, 2.39, 37.87], [-8.29, -0.64, 36.99], [-10.44, -2.07, 35.61], [-9.29, 1.37, 35.24]], "largest_force_eV_per_A": 0.076}, "notes_on_the_results": {"warnings": ["The joined cell has rearranged, moving an atom of P in BeP₂ by 2.3 Å and an atom of Ti in Ti by 1.3 Å, and another search could end elsewhere.", "The crystals have begun to react or mix, and the values include that. These atoms have lost at least half of their shortest bonds to their own crystal, and are bonded to the other: 1 P of BeP₂ (from P to Ti) and 1 P of BeP₂ (from Be to Ti)."]}, "run_times": ["structure search with the learned potential PET-MAD and D3 (276 atoms): 870 s on 16 vCPUs (AMD EPYC).", "r²SCAN+rVV10 potentials and edges of a bulk crystal in our DFT code (24 atoms): 6 s on 16 vCPUs (AMD EPYC).", "HSE06 band edges of a bulk crystal in our DFT code (24 atoms): 12 s on 16 vCPUs (AMD EPYC).", "r²SCAN+rVV10 relaxation of a slab in our DFT code, 3 runs (84 to 276 atoms): 178 to 2,994 s each on 16 vCPUs (Intel Xeon).", "r²SCAN+rVV10 single point of a slab in our DFT code (276 atoms): 375 s on 60 vCPUs (Intel Xeon).", "r²SCAN+rVV10 single point of a slab in our DFT code, 2 runs (84 to 192 atoms): 214 to 255 s each on 16 vCPUs (Intel Xeon)."]}